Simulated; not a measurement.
{"formula": "Ba2LaNbO6", "space_group": "R-3", "property": "Bader charges", "method": {"name": "r²SCAN, with Bader's analysis of the density", "program": "our DFT code", "known_error": "In our tests on over 100 crystals, our DFT code's and VASP's mean charges of an element differed by 0.01 e in the median, and by about 0.3 e at most, in perchlorates, where our DFT code's match a calculation with all the electrons."}, "notes": ["A Bader charge is not an oxidation state: in a salt it's usually smaller, and in an alloy it also counts how the atoms share the space.", "Our own script averages the atoms' charges, and gives any maximum of the density on a bond between two like atoms of a non-metal or metalloid to those atoms.", "The remaining notes are on the crystal's structure and ground state.", "In a wide-gap oxide of Ti, V, Nb, Ta, Mo or W, the gap in r²SCAN is typically 0 to 15% below the measured edge of absorption, by our tests."], "values": {"mean_charges_e": {"Ba": 1.58, "La": 2.1, "Nb": 2.87, "O": -1.35}, "mean_basin_volumes_Å3": {"Ba": 23.8, "La": 17.8, "Nb": 8.9, "O": 14.6}}, "structure": {"cell": {"a": 6.159, "c": 14.791}, "sites": [["Ba", "6c", 0, 0, 0.2526], ["La", "3a", 0, 0, 0], ["Nb", "3b", 0, 0, 0.5], ["O", "18f", 0.034, 0.456, 0.2446]], "relaxed_in": "r²SCAN", "starting_structure": "a guess, made by putting other elements into another crystal's structure, and relaxing or resizing it with learned potentials"}, "ground_state": {"method": "r²SCAN", "program": "our DFT code", "energy_above_hull_meV_per_atom": 0, "magnetic_order": "none"}, "run_times": {"this_property": ["Our DFT code, r²SCAN single point with Bader charges (10 atoms, 6×6×6 k-mesh): 13 s on 4 vCPUs (AMD EPYC)."]}}